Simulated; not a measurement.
{"series": "Re clusters on bare C54-TiSi₂(001)", "what_changes": "the number of atoms", "about": "These values are gathered from the members' own records, and the series may have further members that aren't given here. A pair of members is compared in the methods that have both. The methods disagree on it if two put it in opposite orders, each by more than any stated margin, and it's otherwise too close to tell if one is within that margin. Signs are counted likewise. A percentage is null where the mean size is within the margin. Agreement between methods doesn't show that they're right.", "quantities": [{"quantity": "binding of the last atom, against a lone adatom, in eV", "methods_and_checks": ["Slab DFT in our DFT code, on the lowest flat and heaped clusters that a search with learned potentials and DFT found. Each semilocal method relaxed those, and any hybrid's or VASP's values are single points. A positive binding is a gain. One that breaks or much stretches a bond of the slab counts as reacted, and is used only where no other was found, or where most clusters react. A cluster is heaped if an atom sits on top of others, or stands over 1.2 Å above one and clearly further from the slab, so an upright one counts. Any other is called flat, and can be tilted, puckered or even three-dimensional. Either may be a saddle. This method missed our own marks against measurements. In r²SCAN+rVV10, dimers' binding on metals had a median error of 47% (0.09 eV; always guessing the measured median gives 34%), too strong in 6 of 14, with the right sign in 10 of 11 changes over 0.1 eV. Lone atoms' binding, nearly all on metals, had a median error of 26% (0.53 eV; always guessing the measured median gives 15%), too strong in 21 of 26, with the right sign in 48 of 62 changes over 0.1 eV. Whether the flat cluster of six is the lower gave the observed wetting in 50 of 59 pairs, and wrongly said 'wets' in 9 and 'does not wet' in 0, while guessing that metals alone are wetted gets 50. No nitride, silica or passivated face was among these. The search can miss a form's lowest cluster, and the slab, its mesh or a sheet's cell can be too small. A search of twice the effort from another seed, on 25 random pairs whose surface mostly stays intact, ended over 0.1 eV lower for 8 of 129 structures and as much higher for 1 (by at most 1.2 eV, or 11% of that one's binding against free atoms). It found 6 forms that the first hadn't, and missed 3. With a denser mesh (and a metal one layer thicker) or a wider sheet, the binding per atom of 12 clusters of four against free atoms moved by at most 0.09 eV (2%). Heaped less flat moved by at most 0.11 eV (10% of its mean size), but for one case whose new search missed the lowest heap, by 2.0 eV."], "members": [{"member": "2 atoms", "note": "A reacted structure lies 3.5 eV lower in r²SCAN+rVV10. Its own record lists doubts.", "r²SCAN+rVV10": 0.72, "RPBE": 0.67}, {"member": "3 atoms", "note": "A reacted structure lies 3.3 eV lower in r²SCAN+rVV10. Its own record lists doubts.", "r²SCAN+rVV10": 0.72, "RPBE": 0.67}, {"member": "4 atoms", "note": "A reacted structure lies 2.7 eV lower in r²SCAN+rVV10. Its own record lists doubts.", "r²SCAN+rVV10": 2.27, "RPBE": 2.07}, {"member": "5 atoms", "note": "A reacted structure lies 3.4 eV lower in r²SCAN+rVV10. Its own record lists doubts.", "r²SCAN+rVV10": 0.62, "RPBE": 0.66}, {"member": "6 atoms", "note": "A reacted structure lies 3.8 eV lower in r²SCAN+rVV10. Its own record lists doubts.", "r²SCAN+rVV10": 0.51, "RPBE": 0.64}], "agreement": {"margin": 0.05, "RPBE against r²SCAN+rVV10": {"on_each_member's_sign": {"agree": 5, "disagree": 0}, "on_each_pair's_order": {"agree": 4, "disagree": 0, "too_close_to_tell": 6}, "mean_difference": -0.026, "mean_absolute_difference_as_percent_of_the_mean_size": 9.7, "mean_absolute_difference_in_changes_between_members_as_percent_of_their_mean_size": 20.7}}}, {"quantity": "energy per atom over the bulk metal, in eV", "methods_and_checks": ["Slab DFT in our DFT code, on the lowest flat and heaped clusters that a search with learned potentials and DFT found. Each semilocal method relaxed those, and any hybrid's or VASP's values are single points. A positive binding is a gain. One that breaks or much stretches a bond of the slab counts as reacted, and is used only where no other was found, or where most clusters react. A cluster is heaped if an atom sits on top of others, or stands over 1.2 Å above one and clearly further from the slab, so an upright one counts. Any other is called flat, and can be tilted, puckered or even three-dimensional. Either may be a saddle. This method missed our own marks against measurements. In r²SCAN+rVV10, dimers' binding on metals had a median error of 47% (0.09 eV; always guessing the measured median gives 34%), too strong in 6 of 14, with the right sign in 10 of 11 changes over 0.1 eV. Lone atoms' binding, nearly all on metals, had a median error of 26% (0.53 eV; always guessing the measured median gives 15%), too strong in 21 of 26, with the right sign in 48 of 62 changes over 0.1 eV. Whether the flat cluster of six is the lower gave the observed wetting in 50 of 59 pairs, and wrongly said 'wets' in 9 and 'does not wet' in 0, while guessing that metals alone are wetted gets 50. No nitride, silica or passivated face was among these. The search can miss a form's lowest cluster, and the slab, its mesh or a sheet's cell can be too small. A search of twice the effort from another seed, on 25 random pairs whose surface mostly stays intact, ended over 0.1 eV lower for 8 of 129 structures and as much higher for 1 (by at most 1.2 eV, or 11% of that one's binding against free atoms). It found 6 forms that the first hadn't, and missed 3. With a denser mesh (and a metal one layer thicker) or a wider sheet, the binding per atom of 12 clusters of four against free atoms moved by at most 0.09 eV (2%). Heaped less flat moved by at most 0.11 eV (10% of its mean size), but for one case whose new search missed the lowest heap, by 2.0 eV."], "members": [{"member": "2 atoms", "note": "A reacted structure lies 3.5 eV lower in r²SCAN+rVV10. Its own record lists doubts.", "r²SCAN+rVV10": 1.99, "RPBE": 1.72, "PBEsol": 1.95}, {"member": "3 atoms", "note": "A reacted structure lies 3.3 eV lower in r²SCAN+rVV10. Its own record lists doubts.", "r²SCAN+rVV10": 1.87, "RPBE": 1.61, "PBEsol": 1.85}, {"member": "4 atoms", "note": "A reacted structure lies 2.7 eV lower in r²SCAN+rVV10. Its own record lists doubts.", "r²SCAN+rVV10": 1.42, "RPBE": 1.2, "PBEsol": 1.39}, {"member": "5 atoms", "note": "A reacted structure lies 3.4 eV lower in r²SCAN+rVV10. Its own record lists doubts.", "r²SCAN+rVV10": 1.48, "RPBE": 1.24, "PBEsol": 1.45}, {"member": "6 atoms", "note": "A reacted structure lies 3.8 eV lower in r²SCAN+rVV10. Its own record lists doubts.", "r²SCAN+rVV10": 1.54, "RPBE": 1.27, "PBEsol": 1.5}], "agreement": {"margin": 0.04, "all methods": {"on_each_member's_sign": {"agree": 5, "disagree": 0}, "on_each_pair's_order": {"agree": 8, "disagree": 0, "too_close_to_tell": 2}}, "RPBE against r²SCAN+rVV10": {"on_each_member's_sign": {"agree": 5, "disagree": 0}, "on_each_pair's_order": {"agree": 8, "disagree": 0, "too_close_to_tell": 2}, "mean_difference": -0.252, "mean_absolute_difference_as_percent_of_the_mean_size": 15.2, "mean_absolute_difference_in_changes_between_members_as_percent_of_their_mean_size": 8.5}, "PBEsol against r²SCAN+rVV10": {"on_each_member's_sign": {"agree": 5, "disagree": 0}, "on_each_pair's_order": {"agree": 10, "disagree": 0}, "mean_difference": -0.032, "mean_absolute_difference_as_percent_of_the_mean_size": 1.9, "mean_absolute_difference_in_changes_between_members_as_percent_of_their_mean_size": 3.3}}}, {"quantity": "heaped less flat, for the whole cluster (positive if flat is lower), in eV", "methods_and_checks": ["Slab DFT in our DFT code, on the lowest flat and heaped clusters that a search with learned potentials and DFT found. Each semilocal method relaxed those, and any hybrid's or VASP's values are single points. A positive binding is a gain. One that breaks or much stretches a bond of the slab counts as reacted, and is used only where no other was found, or where most clusters react. A cluster is heaped if an atom sits on top of others, or stands over 1.2 Å above one and clearly further from the slab, so an upright one counts. Any other is called flat, and can be tilted, puckered or even three-dimensional. Either may be a saddle. This method missed our own marks against measurements. In r²SCAN+rVV10, dimers' binding on metals had a median error of 47% (0.09 eV; always guessing the measured median gives 34%), too strong in 6 of 14, with the right sign in 10 of 11 changes over 0.1 eV. Lone atoms' binding, nearly all on metals, had a median error of 26% (0.53 eV; always guessing the measured median gives 15%), too strong in 21 of 26, with the right sign in 48 of 62 changes over 0.1 eV. Whether the flat cluster of six is the lower gave the observed wetting in 50 of 59 pairs, and wrongly said 'wets' in 9 and 'does not wet' in 0, while guessing that metals alone are wetted gets 50. No nitride, silica or passivated face was among these. The search can miss a form's lowest cluster, and the slab, its mesh or a sheet's cell can be too small. A search of twice the effort from another seed, on 25 random pairs whose surface mostly stays intact, ended over 0.1 eV lower for 8 of 129 structures and as much higher for 1 (by at most 1.2 eV, or 11% of that one's binding against free atoms). It found 6 forms that the first hadn't, and missed 3. With a denser mesh (and a metal one layer thicker) or a wider sheet, the binding per atom of 12 clusters of four against free atoms moved by at most 0.09 eV (2%). Heaped less flat moved by at most 0.11 eV (10% of its mean size), but for one case whose new search missed the lowest heap, by 2.0 eV."], "members": [{"member": "5 atoms", "note": "A reacted structure lies 3.4 eV lower in r²SCAN+rVV10. Its own record lists doubts.", "r²SCAN+rVV10": -0.89, "RPBE": -1.01, "PBEsol": -0.91}, {"member": "6 atoms", "note": "A reacted structure lies 3.8 eV lower in r²SCAN+rVV10. Its own record lists doubts.", "r²SCAN+rVV10": 0.12, "RPBE": -0.3, "PBEsol": 0.09}], "agreement": {"margin": 0.05, "all methods": {"on_each_member's_sign": {"agree": 1, "disagree": 1}, "on_each_pair's_order": {"agree": 1, "disagree": 0}}, "RPBE against r²SCAN+rVV10": {"on_each_member's_sign": {"agree": 1, "disagree": 1}, "on_each_pair's_order": {"agree": 1, "disagree": 0}, "mean_difference": -0.27, "mean_absolute_difference_as_percent_of_the_mean_size": 53.5, "mean_absolute_difference_in_changes_between_members_as_percent_of_their_mean_size": 29.7}, "PBEsol against r²SCAN+rVV10": {"on_each_member's_sign": {"agree": 2, "disagree": 0}, "on_each_pair's_order": {"agree": 1, "disagree": 0}, "mean_difference": -0.025, "mean_absolute_difference_as_percent_of_the_mean_size": 5.0, "mean_absolute_difference_in_changes_between_members_as_percent_of_their_mean_size": 1.0}}}]}